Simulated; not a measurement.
{"material": "Pa-3 CoS₂(100) on P2₁3 ZrOS(100)", "family": "metals on semiconductors and insulators", "design": {"substrate": "ZrOS", "film": "CoS2", "fit": 1}, "method": "One abrupt interface between two stoichiometric slabs in vacuum, at 0 K, with the film strained to the substrate. Indices are on the axes of each space group's standard setting. Each crystal was relaxed beforehand in r²SCAN+rVV10 in VASP. The learned potential PET-MAD ranked its faces and endings, and with D3 chose the arrangement, and but for magnetic metals and some other magnets set the film's thinning and inner displacements and each slab's far face, which DFT holds as they are. r²SCAN+rVV10 in our DFT code (PAW, 480 eV, dipole correction) relaxed up to 6 Å on each side of the interface, and the same atoms of each slab alone, for up to three pairs of endings. The values are those of the pair with the highest work of separation less the cost of its two cuts, which is the potential's less what the bare slabs gain in DFT. Band edges are those of the unstrained bulk crystals in HSE06, plus any spin–orbit shift from r²SCAN in VASP, lined up by the atoms' potentials in each slab's middle, and followed to the interface along any field there.", "check_against_measurements": {"summary": "The barriers were compared with published measurements on 249 pairs, whatever face was measured and with a pair's two barriers related by its measured gap, and were 0.45 eV off for electrons and 0.53 for holes (root mean square), with the largest misses on wide gaps. Their differences between two substrates under one metal beat predicting none, though for electrons only narrowly without the gaps of over 5 eV, but those between two metals on one substrate didn't: they were 0.44 eV off against 0.38, though 70% of those measured at 0.2 eV or more had the right sign. The works were compared with those of 62 pairs, mostly from liquid drops on ceramics or glass and then raised by 28% (the median by which the solid metals' calculated surface energies exceed their liquids' measured surface tensions), and were 0.76 J/m² too high on average, most of all on nitrides, SiC and diamond, and their differences were worse than predicting none (1.04 against 0.54 J/m²). The dipole is unchecked. Where two metals' barriers were calculated to differ by 0.65 eV or more, the measured difference was typically a third of that, so a ranking of metals is the calculation's, and may not hold in real contacts. The 25 electron barriers that were calculated at 0.6 eV or less, with 1.5 eV or more for holes, were 0.5 eV too low on average. About a fifth of the library was added after this comparison: most of its magnets, ordered alloys and semimetals, every crystal of over 24 atoms, and those with Pr, Nd or a noble gas. Eleven electron barriers with those metals, seven of them Cr's, were then 0.77 eV off, or 0.43 without Cr on BN, which was 2.2 eV too low. Three more were stopped unfinished.", "properties": {"electron barrier": {"bar": "missed, with an error in a change of substrate of 0.63 eV, against a bar of 0.40 and 1.31 for predicting no change", "least_change_taken_as_resolved": "0.65 eV"}, "hole barrier": {"bar": "missed, with an error in a change of substrate of 0.80 eV, against a bar of 0.40 and 1.71 for predicting no change", "least_change_taken_as_resolved": "0.8 eV"}}, "failed": {"a barrier's change between two metals on one substrate": "an error of 0.44 eV, against a bar of 0.40 and 0.38 for predicting no change", "work of separation": "an error in a change of 1.04 J/m², against a bar of 0.45 and 0.54 for predicting no change"}}, "known_limit": "Against measurements of liquid metals on crystals with a gap, this method's works of separation did worse than predicting no change. They are those of ideal, clean faces, and can be many times the measured ones, above all on diamond, SiC and nitrides.", "warnings": ["r²SCAN often makes a magnetic metal's moments too large, as it may CoS₂'s.", "Nothing tests whether the two crystals would react, or whether this interface could be grown. Other faces, endings or oxygen contents can give very different values."], "substrate": {"formula": "ZrOS", "space_group": "P2_13", "lattice_lengths_A": [5.708, 5.708, 5.708], "face": "(100)", "cells_in_the_ending": 1, "outer_planes_before_relaxing": "OS, Zr at 0.5 Å, Zr at 1.4 Å, OS at 1.9 Å", "hse06_gap_eV": 3.48, "r2scan_rvv10_gap_without_spin_orbit_coupling_eV": 2.82, "spin_orbit_coupling_included": true, "bare_ionisation_energy_eV": 6.9, "bare_electron_affinity_eV": 3.42}, "film": {"formula": "CoS2", "space_group": "Pa-3", "lattice_lengths_A": [5.504, 5.504, 5.504], "face": "(100)", "cells_in_the_ending": 1, "outer_planes_before_relaxing": "S₂, Co₂ at 0.6 Å, S₂ at 1.2 Å, S₂ at 2.8 Å", "note": "The lattice lengths are the unstrained crystal's, and the bare levels the strained film's.", "bare_work_function_eV": 5.02}, "fit": "1 cell of CoS₂(100) on 1 of ZrOS(100), with [001] along [010], in 32.6 Å² and 72 atoms; the film is strained by +3.7% and +3.7% in the plane and −4.1% along its normal", "values": {"electron_barrier_eV": 1.78, "hole_barrier_eV": 1.7, "work_of_separation_J_per_m2": 1.54, "shortest_distance_across_A": 2.14, "interface_dipole_eV": -0.18}, "standard_errors": {}, "definitions": {"electron_barrier_eV": "The substrate's conduction edge less the Fermi level.", "hole_barrier_eV": "The Fermi level less the substrate's valence edge.", "work_of_separation_J_per_m2": "The energy to part the interface into two relaxed slabs, with the film still strained.", "shortest_distance_across_A": "The shortest distance between an atom of the substrate and one of the film.", "interface_dipole_eV": "How far joining raises the film's levels against the substrate's, from where a common vacuum level puts them."}, "search": ["the learned potential PET-MAD, with D3's dispersion, relaxed 96 placings of 3 pairs of endings, and has a work of separation of 1.43 J/m² for this one", "ZrOS ends, before relaxing and in one cell of its face, in OS, Zr at 0.5 Å, Zr at 1.4 Å, OS at 1.9 Å", "CoS₂ ends, before relaxing and in one cell of its face, in S₂, Co₂ at 0.6 Å, S₂ at 1.2 Å, S₂ at 2.8 Å", "the potential has no spin, and was given Ni in place of Co", "in the search, magnetic CoS₂ kept its bulk's structure throughout"], "other_endings": ["in the same DFT with ZrOS ending in S, O at 1.0 Å, Zr at 1.5 Å, Zr at 2.3 Å, which ranks 0.40 J/m² behind: electron barrier 1.68 eV, hole barrier 1.80 eV, dipole −0.90 eV and work of separation 1.13 J/m² (its joined cell's furthest atom, of S, moved 2.33 Å; less sure, for a rearranged joined cell)", "in the same DFT with ZrOS ending in Zr, OS at 0.5 Å, OS at 1.5 Å, Zr at 2.0 Å, which ranks 0.48 J/m² behind: electron barrier 2.21 eV, hole barrier 1.27 eV, dipole +0.67 eV and work of separation 1.17 J/m² (its joined cell's furthest atom, of O, moved 0.61 Å)"], "bonding": "shortest distance across 2.14 Å (Co–O, the film's atom first); contacts within 1.17 times their covalent radii and 0.7 Å of both atoms' shortest: Co–O 3.1 per nm² at 2.14 Å, Co–S 3.1 per nm² at 2.27 Å, S–Zr 9.2 per nm² at 2.62–3.16 Å", "magnetism": ["bulk CoS₂ is ferromagnetic, with 1.0 µB on Co and 1.0 µB for each formula unit, which came lowest from 6 collinear starts in VASP's r²SCAN before it was relaxed, by 59 meV for each magnetic atom; longer and non-collinear orders weren't tried, and the real crystal's may differ", "in our DFT code's spheres, which differ from VASP's, its magnetic atoms nearest the interface have 0.7 to 1.5 µB on Co, against 1.1 µB on Co at the bare face; inside the slab they have 1.0 to 1.1 µB on Co", "with spins started as in the bulk, the joined cell has 10.0 µB, and its parts 10.0"], "moments_of_the_structures_atoms_bohr_magnetons": [-0.0, 0.0, 0.0, -0.0, 0.0, 0.0, -0.0, -0.0, 0.0, 0.0, -0.0, -0.0, -0.0, -0.0, 0.0, 0.0, -0.0, -0.0, -0.0, -0.0, 0.0, 0.0, -0.0, -0.0, -0.0, -0.0, 0.0, 0.0, 0.0, -0.0, -0.0, -0.0, -0.0, 0.0, -0.0, 0.0, -0.0, -0.0, 0.0, -0.0, 0.01, -0.03, -0.06, -0.06, 1.2, 1.19, -0.05, -0.05, 0.0, 0.01, 0.94, 0.94, -0.02, -0.03, -0.02, -0.02, 1.04, 1.06, -0.02, -0.02, -0.02, -0.02, 1.02, 1.02, -0.01, -0.02, -0.02, -0.05, 0.73, 1.48, -0.01, 0.0], "structure": {"cell_A": [[5.708, 0.0, 0.0], [0.0, 5.708, 0.0], [0.0, 0.0, 46.08]], "symbols": "S O Zr Zr O S S O Zr Zr O S S O Zr Zr O S S O Zr Zr O S S O Zr Zr O S S O Zr Zr O S S O Zr Zr O S S S Co Co S S S S Co Co S S S S Co Co S S S S Co Co S S S S Co Co S S", "substrate_atoms": 42, "positions_from_the_learned_potential_A": [[2.58, 2.35, 6.99], [5.41, 3.29, 7.15], [1.19, 4.28, 7.84], [4.66, 1.9, 8.38], [0.55, 0.47, 8.66], [3.43, 5.22, 8.91], [0.51, 3.27, 10.0], [3.44, 2.31, 10.01], [1.83, 0.99, 10.29], [3.85, 3.9, 11.27], [2.3, 5.19, 11.67], [5.26, 0.46, 11.75], [2.38, 2.38, 12.71], [5.17, 3.39, 12.78], [1.02, 4.69, 13.26], [4.69, 1.83, 14.07], [0.54, 0.54, 14.55], [3.33, 5.24, 14.62], [0.47, 3.33, 15.57], [3.39, 2.31, 15.63], [1.83, 1.02, 16.12], [3.88, 3.88, 16.93], [2.31, 5.17, 17.41], [5.24, 0.47, 17.48], [2.38, 2.38, 18.42], [5.17, 3.39, 18.49], [1.02, 4.69, 18.97], [4.69, 1.83, 19.78], [0.54, 0.54, 20.26], [3.33, 5.24, 20.33], [0.46, 3.33, 21.28], [3.4, 2.33, 21.36], [1.84, 1.04, 21.79], [3.87, 3.88, 22.66], [2.27, 5.17, 23.1], [5.21, 0.44, 23.1], [2.33, 2.39, 24.11], [5.23, 3.37, 24.24], [1.02, 4.79, 24.73], [4.63, 1.67, 25.23], [0.49, 0.71, 25.93], [3.34, 5.11, 25.86], [4.44, 0.93, 39.09], [1.59, 5.03, 39.09], [3.82, 4.41, 38.51], [0.96, 1.55, 38.51], [3.19, 2.18, 37.93], [0.34, 3.78, 37.93], [0.34, 0.93, 36.45], [3.19, 5.03, 36.45], [0.96, 4.41, 35.87], [3.82, 1.55, 35.87], [1.59, 2.18, 35.29], [4.44, 3.78, 35.29], [4.44, 0.93, 33.81], [1.59, 5.03, 33.81], [3.82, 4.41, 33.23], [0.96, 1.55, 33.23], [3.19, 2.18, 32.65], [0.34, 3.78, 32.65], [0.34, 0.93, 31.17], [3.19, 5.03, 31.17], [0.96, 4.41, 30.59], [3.82, 1.55, 30.59], [1.59, 2.18, 30.01], [4.44, 3.78, 30.01], [4.44, 0.93, 28.53], [1.59, 5.03, 28.53], [3.82, 4.41, 27.95], [0.96, 1.55, 27.95], [3.19, 2.18, 27.37], [0.34, 3.78, 27.37]], "relaxed_positions_A": [[2.58, 2.35, 6.99], [5.41, 3.29, 7.15], [1.19, 4.28, 7.84], [4.66, 1.9, 8.38], [0.55, 0.47, 8.66], [3.43, 5.22, 8.91], [0.51, 3.27, 10.0], [3.44, 2.31, 10.01], [1.83, 0.99, 10.29], [3.85, 3.9, 11.27], [2.3, 5.19, 11.67], [5.26, 0.46, 11.75], [2.38, 2.38, 12.71], [5.17, 3.39, 12.78], [1.02, 4.69, 13.26], [4.69, 1.83, 14.07], [0.54, 0.54, 14.55], [3.33, 5.24, 14.62], [0.47, 3.33, 15.57], [3.39, 2.31, 15.63], [1.83, 1.02, 16.12], [3.88, 3.88, 16.93], [2.31, 5.17, 17.41], [5.24, 0.47, 17.48], [2.38, 2.38, 18.42], [5.17, 3.39, 18.49], [1.02, 4.69, 18.97], [4.69, 1.83, 19.78], [0.54, 0.54, 20.26], [3.33, 5.24, 20.33], [0.47, 3.33, 21.28], [3.4, 2.33, 21.35], [1.84, 1.04, 21.8], [3.87, 3.88, 22.68], [2.28, 5.18, 23.09], [5.22, 0.45, 23.11], [2.35, 2.38, 24.12], [5.24, 3.35, 24.23], [1.03, 4.78, 24.71], [4.66, 1.69, 25.3], [0.51, 0.67, 25.92], [3.35, 5.13, 25.85], [4.45, 0.91, 39.16], [1.6, 5.02, 39.16], [3.83, 4.39, 38.58], [0.97, 1.54, 38.58], [3.2, 2.16, 38.0], [0.35, 3.76, 38.0], [0.35, 0.91, 36.52], [3.2, 5.02, 36.52], [0.97, 4.39, 35.94], [3.83, 1.54, 35.94], [1.6, 2.16, 35.36], [4.45, 3.76, 35.36], [4.45, 0.91, 33.88], [1.6, 5.02, 33.88], [3.83, 4.39, 33.3], [0.97, 1.54, 33.3], [3.2, 2.16, 32.72], [0.35, 3.76, 32.72], [0.35, 0.92, 31.2], [3.2, 5.01, 31.21], [0.95, 4.37, 30.6], [3.8, 1.54, 30.63], [1.56, 2.14, 30.02], [4.41, 3.78, 30.01], [4.38, 0.92, 28.53], [1.57, 4.98, 28.5], [3.79, 4.41, 27.95], [0.91, 1.5, 27.85], [3.16, 2.23, 27.38], [0.32, 3.73, 27.3]], "largest_force_eV_per_A": 0.026}, "run_times": ["structure search with the learned potential PET-MAD and D3 (72 atoms): 208 s on 16 vCPUs (AMD EPYC).", "r²SCAN+rVV10 potentials and edges of a bulk crystal in our DFT code (12 atoms): 5 s on 16 vCPUs (AMD EPYC).", "HSE06 band edges of a bulk crystal in our DFT code (12 atoms): 12 s on 16 vCPUs (AMD EPYC).", "r²SCAN+rVV10 relaxation of a slab in our DFT code, 7 runs (30 to 72 atoms): 46 to 657 s each on 16 vCPUs (AMD EPYC, Intel Xeon).", "r²SCAN+rVV10 single point of a slab in our DFT code, 7 runs (30 to 72 atoms): 25 to 214 s each on 16 vCPUs (AMD EPYC, Intel Xeon)."]}